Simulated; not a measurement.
{"material": "Pnma SrZrO₃(010) on Pbcm CaNb₂O₄(100)", "family": "junctions of semiconductors and insulators", "design": {"substrate": "CaNb2O4", "film": "SrZrO3", "fit": 1}, "method": "One abrupt interface between two stoichiometric slabs in vacuum, at 0 K, with the film strained to the substrate. Indices are on the axes of each space group's standard setting. Each crystal was relaxed beforehand in r²SCAN+rVV10 in VASP. The learned potential PET-MAD ranked its faces and endings, and with D3 chose the arrangement, and but for magnetic metals and some other magnets set the film's thinning and inner displacements and each slab's far face, which DFT holds as they are. r²SCAN+rVV10 in our DFT code (PAW, 480 eV, dipole correction) relaxed up to 6 Å on each side of the interface, and the same atoms of each slab alone, for up to three pairs of endings. The values are those of the pair with the highest work of separation less the cost of its two cuts, which is the potential's less what the bare slabs gain in DFT. Band edges are those of the unstrained bulk crystals in HSE06, plus any spin–orbit shift from r²SCAN in VASP, lined up by the atoms' potentials in each slab's middle, and followed to the interface along any field there.", "check_against_measurements": {"summary": "The valence offsets were compared with published measurements on 103 pairs, whatever face was measured, and the conduction offsets on 40, many of them derived from measured gaps. They were 0.91 and 0.93 eV off (root mean square). Half of the valence offsets were within 0.38 eV, but 19 missed by over 1 eV, and the worst by 3.9 eV. Sorted afterwards, those with a face that is said to be made neutral by a partly filled plane, or with a warning of a field, did no better than predicting no change, and those with a gap of over 6 eV were about 1.2 eV off. The work and the dipole are unchecked. About a fifth of the library was added after this comparison: most of its magnets, ordered alloys and semimetals, every crystal of over 24 atoms, and those with Pr, Nd or a noble gas.", "properties": {"valence offset": {"bar": "missed, with a mean error in a change of 0.92 eV, against a bar of 0.35 and 1.76 for predicting no change", "least_change_taken_as_resolved": "0.95 eV"}, "conduction offset": {"bar": "missed, with a mean error in a change of 0.70 eV, against a bar of 0.35 and 1.42 for predicting no change", "least_change_taken_as_resolved": "0.95 eV"}}}, "warnings": ["Only those faces of CaNb₂O₄ that have small cells were tried, so it may have one of lower energy.", "Nothing tests how far the two crystals would react in time, or whether this interface could be grown. Other faces, endings or oxygen contents can give very different values."], "caution": "Some of these results are doubtful; see the notes after them.", "substrate": {"formula": "CaNb2O4", "space_group": "Pbcm", "lattice_lengths_A": [5.048, 11.88, 5.831], "face": "(100)", "cells_in_the_ending": 1, "outer_planes_before_relaxing": "Nb₂, O₄ at 0.8 Å, Ca₂Nb₂ at 2.4 Å (the cut goes through a plane of O₈, and leaves it partly filled, with O₄)", "on_the_relaxed_bare_face": "each element's outermost atom lies at a depth of 0.0 Å for O, 1.2 Å for Nb and 3.6 Å for Ca", "hse06_gap_eV": 2.09, "r2scan_rvv10_gap_without_spin_orbit_coupling_eV": 1.5, "spin_orbit_coupling_included": true, "bare_ionisation_energy_eV": 4.13, "bare_electron_affinity_eV": 2.04}, "film": {"formula": "SrZrO3", "space_group": "Pnma", "lattice_lengths_A": [5.826, 8.203, 5.782], "face": "(010)", "cells_in_the_ending": 1, "outer_planes_before_relaxing": "O₂, Zr₂ at 0.3 Å, O₂ at 0.6 Å, Sr₂O₂ at 2.4 Å", "on_the_relaxed_bare_face": "each element's outermost atom lies at a depth of 0.0 Å for O, 0.3 Å for Zr and 2.1 Å for Sr", "note": "The lattice lengths are the unstrained crystal's, and the bare levels the strained film's.", "hse06_gap_eV": 5.3, "r2scan_rvv10_gap_without_spin_orbit_coupling_eV": 4.28, "spin_orbit_coupling_included": true, "bare_ionisation_energy_eV": 6.71, "bare_electron_affinity_eV": 1.41}, "fit": "2 cells of SrZrO₃(010) on 1 of CaNb₂O₄(100), with [001] along [001], in 69.3 Å² and 240 atoms; the film is strained by +2.0% and +0.8% in the plane and −0.7% along its normal", "values": {"valence_offset_eV": -3.62, "conduction_offset_eV": -0.41, "work_of_separation_J_per_m2": 0.82, "shortest_distance_across_A": 2.09, "interface_dipole_eV": -1.04, "alignment": "staggered (type II), with the lower conduction edge in SrZrO₃ and the higher valence edge in CaNb₂O₄"}, "standard_errors": {"work_of_separation_J_per_m2": 0.11, "valence_offset_eV": 0.42, "conduction_offset_eV": 0.42, "interface_dipole_eV": 0.01}, "definitions": {"valence_offset_eV": "The film's valence edge less the substrate's.", "conduction_offset_eV": "The film's conduction edge less the substrate's.", "work_of_separation_J_per_m2": "The energy to part the interface into two relaxed slabs, with the film still strained.", "shortest_distance_across_A": "The shortest distance between an atom of the substrate and one of the film.", "interface_dipole_eV": "How far joining raises the film's levels against the substrate's, from where a common vacuum level puts them.", "standard_errors": "Rough allowances for tied endings, a field in a slab, charge in r²SCAN's bands or a semimetal's gap on the k-mesh. They aren't statistical, and leave out the method's own error."}, "search": ["the learned potential PET-MAD, with D3's dispersion, relaxed 32 placings of 4 pairs of endings, and has a work of separation of 1.03 J/m² for this one", "CaNb₂O₄ ends, before relaxing and in one cell of its face, in Nb₂, O₄ at 0.8 Å, Ca₂Nb₂ at 2.4 Å (the cut goes through a plane of O₈, and leaves it partly filled, with O₄)", "SrZrO₃ ends, before relaxing and in one cell of its face, in O₂, Zr₂ at 0.3 Å, O₂ at 0.6 Å, Sr₂O₂ at 2.4 Å"], "other_endings": ["in the same DFT with CaNb₂O₄ ending in Nb₂, O₄ at 0.8 Å, Ca₂ at 1.8 Å, Nb₂ at 2.5 Å (the cut goes through a plane of O₈, and leaves it partly filled, with O₄), which ranks 0.02 J/m² behind: valence offset −4.46 eV, conduction offset −1.25 eV, dipole −1.06 eV and work of separation 1.04 J/m², with a bare ionisation energy of 3.31 eV for CaNb₂O₄ and O–Nb nearest across (its joined cell's furthest atom, of O, moved 0.55 Å; less sure, for a field in a slab and states deep in a bare slab's gap)", "in the same DFT with SrZrO₃ ending in Sr₂O₂, O₂ at 1.7 Å, Zr₂ at 2.1 Å, O₂ at 2.4 Å, which ranks 0.47 J/m² behind: valence offset −3.07 eV, conduction offset +0.14 eV, dipole −1.80 eV and work of separation 0.34 J/m², with a bare ionisation energy of 5.41 eV for SrZrO₃ and O–Nb nearest across (its joined cell's furthest atom, of Sr, moved 0.92 Å; less sure, for states deep in a bare slab's gap and a rearranged bare slab)", "another pair of endings ties with the first, in this ranking or in the potential's alone, so its values could have come first"], "bonding": "shortest distance across 2.09 Å (O–Nb, the film's atom first); contacts within 1.17 times their covalent radii and 0.7 Å of both atoms' shortest: O–Nb 4.3 per nm² at 2.09–2.39 Å, Zr–O 1.4 per nm² at 2.23 Å, Zr–Nb 1.4 per nm² at 2.75 Å", "structure": {"cell_A": [[5.831, 0.0, 0.0], [0.0, 11.88, 0.0], [0.0, 0.0, 60.48]], "symbols": "Nb Nb O O O O Ca Ca Nb Nb O O O O O O O O Nb Nb Ca Ca Nb Nb O O O O O O O O Nb Nb Ca Ca Nb Nb O O O O O O O O Nb Nb Ca Ca Nb Nb O O O O O O O O Nb Nb Ca Ca Nb Nb O O O O O O O O Nb Nb Ca Ca Nb Nb O O O O O O O O Nb Nb Ca Ca Nb Nb O O O O O O O O Nb Nb Ca Ca Nb Nb O O O O O O O O Nb Nb Ca Ca Nb Nb O O O O O O O O Nb Nb Ca Ca O O O O Nb Nb Sr Sr O O O O Zr Zr O O Sr Sr O O O O Zr Zr O O Sr Sr O O O O Zr Zr O O Sr Sr O O O O Zr Zr O O Sr Sr O O O O Zr Zr O O Sr Sr O O O O Zr Zr O O Sr Sr O O O O Zr Zr O O Sr Sr O O O O Zr Zr O O Sr Sr O O O O Zr Zr O O Sr Sr O O O O Zr Zr O O", "substrate_atoms": 140, "positions_from_the_learned_potential_A": [[0.0, 8.91, 6.84], [2.92, 8.91, 6.83], [4.37, 7.62, 7.47], [1.46, 10.2, 7.48], [4.37, 10.25, 7.5], [1.46, 7.57, 7.5], [4.37, 0.11, 9.15], [1.46, 5.83, 9.15], [4.37, 8.88, 9.22], [1.46, 8.94, 9.22], [2.9, 1.63, 10.06], [0.01, 1.63, 10.06], [2.92, 4.32, 10.05], [5.82, 4.31, 10.05], [2.94, 10.24, 10.04], [5.81, 10.24, 10.04], [2.89, 7.58, 10.04], [0.02, 7.58, 10.04], [1.46, 3.02, 10.82], [4.37, 2.92, 10.82], [1.46, 11.85, 10.99], [4.37, 5.97, 10.99], [5.83, 8.91, 11.76], [2.91, 8.91, 11.76], [1.46, 1.71, 12.47], [4.37, 4.23, 12.47], [1.46, 4.27, 12.49], [4.38, 1.67, 12.49], [4.37, 7.6, 12.58], [1.46, 10.22, 12.58], [4.37, 10.18, 12.59], [1.46, 7.64, 12.59], [0.0, 2.97, 13.32], [2.92, 2.97, 13.32], [4.37, 0.04, 14.09], [1.46, 5.9, 14.09], [4.37, 8.87, 14.25], [1.46, 8.95, 14.25], [2.89, 1.64, 15.02], [0.03, 1.64, 15.02], [2.94, 4.3, 15.02], [5.8, 4.3, 15.02], [2.94, 10.24, 15.09], [5.8, 10.24, 15.09], [2.89, 7.58, 15.09], [0.03, 7.58, 15.09], [1.46, 3.01, 15.86], [4.37, 2.93, 15.86], [1.46, 11.84, 16.02], [4.37, 5.98, 16.02], [0.0, 8.91, 16.79], [2.92, 8.91, 16.79], [1.46, 1.7, 17.51], [4.37, 4.24, 17.51], [1.46, 4.28, 17.54], [4.37, 1.66, 17.54], [4.37, 7.6, 17.62], [1.46, 10.22, 17.62], [4.37, 10.18, 17.65], [1.46, 7.64, 17.65], [0.0, 2.97, 18.37], [2.92, 2.97, 18.37], [4.37, 0.04, 19.14], [1.46, 5.9, 19.14], [4.37, 8.87, 19.3], [1.46, 8.95, 19.3], [2.89, 1.64, 20.07], [0.03, 1.64, 20.07], [2.94, 4.3, 20.07], [5.8, 4.3, 20.07], [2.94, 10.24, 20.14], [5.8, 10.24, 20.14], [2.89, 7.58, 20.14], [0.03, 7.58, 20.14], [1.46, 3.01, 20.91], [4.37, 2.93, 20.91], [1.46, 11.84, 21.07], [4.37, 5.98, 21.07], [0.0, 8.91, 21.84], [2.92, 8.91, 21.84], [1.46, 1.7, 22.56], [4.37, 4.24, 22.56], [1.46, 4.28, 22.59], [4.37, 1.66, 22.59], [4.37, 7.6, 22.67], [1.46, 10.22, 22.67], [4.37, 10.18, 22.7], [1.46, 7.64, 22.7], [0.0, 2.97, 23.42], [2.92, 2.97, 23.42], [4.37, 0.04, 24.19], [1.46, 5.9, 24.19], [4.37, 8.87, 24.35], [1.46, 8.95, 24.35], [2.89, 1.64, 25.11], [0.03, 1.64, 25.11], [2.94, 4.3, 25.11], [5.8, 4.3, 25.11], [2.94, 10.24, 25.19], [5.8, 10.24, 25.19], [2.89, 7.58, 25.19], [0.03, 7.58, 25.19], [1.46, 3.01, 25.96], [4.37, 2.93, 25.96], [1.46, 11.84, 26.12], [4.37, 5.98, 26.12], [0.0, 8.91, 26.89], [2.92, 8.91, 26.89], [1.46, 1.71, 27.61], [4.37, 4.25, 27.62], [1.46, 4.29, 27.63], [4.38, 1.68, 27.63], [4.37, 7.61, 27.71], [1.46, 10.2, 27.73], [4.37, 10.16, 27.74], [1.46, 7.64, 27.72], [0.01, 2.99, 28.45], [2.91, 2.99, 28.45], [4.37, 0.02, 29.22], [1.46, 5.9, 29.23], [4.37, 8.83, 29.39], [1.46, 8.92, 29.38], [2.86, 1.63, 30.1], [0.06, 1.65, 30.08], [2.93, 4.3, 30.21], [5.82, 4.31, 30.21], [2.93, 10.22, 30.14], [5.81, 10.21, 30.14], [2.91, 7.53, 30.15], [0.0, 7.53, 30.14], [1.46, 2.98, 31.03], [4.38, 2.87, 30.96], [1.45, 11.75, 30.94], [4.37, 5.97, 31.05], [1.4, 1.48, 32.55], [4.36, 3.97, 32.78], [1.57, 4.06, 33.1], [4.43, 1.42, 32.41], [5.78, 2.67, 33.38], [3.0, 2.5, 33.46], [1.88, 1.56, 53.48], [4.55, 10.47, 53.48], [2.18, 10.95, 53.65], [4.25, 7.98, 53.65], [0.04, 0.1, 51.94], [0.56, 9.01, 51.94], [4.69, 1.81, 51.67], [1.74, 10.72, 51.67], [3.46, 9.52, 51.35], [2.96, 0.61, 51.35], [1.79, 7.98, 49.57], [4.64, 10.95, 49.57], [1.32, 10.61, 49.59], [5.11, 1.71, 49.59], [3.02, 0.55, 47.89], [3.41, 9.46, 47.89], [1.76, 10.75, 47.57], [4.67, 1.84, 47.57], [0.5, 9.06, 47.25], [0.1, 0.16, 47.25], [1.72, 1.64, 45.53], [4.71, 10.55, 45.53], [2.2, 10.88, 45.53], [4.23, 7.91, 45.53], [0.1, 0.15, 43.81], [0.5, 9.06, 43.81], [4.67, 1.84, 43.5], [1.76, 10.75, 43.5], [3.41, 9.46, 43.18], [3.02, 0.55, 43.18], [1.8, 7.98, 41.46], [4.63, 10.95, 41.46], [1.32, 10.61, 41.46], [5.11, 1.71, 41.46], [3.06, 0.5, 39.82], [3.41, 9.44, 39.71], [1.77, 10.8, 39.47], [4.67, 1.86, 39.48], [0.49, 9.07, 39.07], [0.13, 0.16, 39.12], [1.68, 1.92, 37.25], [4.79, 10.46, 37.51], [2.32, 10.97, 37.38], [4.25, 7.85, 37.38], [0.18, 0.12, 35.85], [0.48, 9.16, 35.72], [4.58, 1.49, 35.6], [1.85, 10.7, 35.52], [3.42, 9.46, 35.18], [2.86, 0.66, 34.85], [1.88, 7.5, 53.48], [4.55, 4.53, 53.48], [2.18, 5.01, 53.65], [4.25, 2.04, 53.65], [0.04, 6.04, 51.94], [0.56, 3.07, 51.94], [4.69, 7.75, 51.67], [1.74, 4.78, 51.67], [3.46, 3.58, 51.35], [2.96, 6.55, 51.35], [1.79, 2.04, 49.57], [4.64, 5.01, 49.57], [1.32, 4.67, 49.59], [5.11, 7.64, 49.59], [3.02, 6.49, 47.89], [3.41, 3.52, 47.89], [1.76, 4.81, 47.57], [4.67, 7.78, 47.57], [0.5, 3.13, 47.25], [0.1, 6.1, 47.25], [1.72, 7.58, 45.53], [4.71, 4.61, 45.53], [2.2, 4.94, 45.53], [4.23, 1.97, 45.53], [0.1, 6.09, 43.81], [0.5, 3.12, 43.81], [4.67, 7.78, 43.5], [1.76, 4.81, 43.5], [3.41, 3.52, 43.18], [3.02, 6.49, 43.18], [1.8, 2.04, 41.46], [4.63, 5.01, 41.46], [1.32, 4.67, 41.46], [5.11, 7.65, 41.46], [3.0, 6.49, 39.68], [3.37, 3.51, 39.75], [1.72, 4.79, 39.41], [4.68, 7.75, 39.48], [0.48, 3.12, 39.11], [0.07, 6.1, 39.09], [1.68, 7.51, 37.37], [4.63, 4.63, 37.18], [2.0, 4.86, 37.31], [4.17, 2.0, 37.49], [0.17, 6.23, 35.59], [0.21, 3.19, 35.45], [4.6, 7.79, 35.47], [1.73, 4.89, 35.19], [3.09, 3.34, 35.35], [3.09, 6.42, 35.17]], "relaxed_positions_A": [[0.0, 8.91, 6.84], [2.92, 8.91, 6.83], [4.37, 7.62, 7.47], [1.46, 10.2, 7.48], [4.37, 10.25, 7.5], [1.46, 7.57, 7.5], [4.37, 0.11, 9.15], [1.46, 5.83, 9.15], [4.37, 8.88, 9.22], [1.46, 8.94, 9.22], [2.9, 1.63, 10.06], [0.01, 1.63, 10.06], [2.92, 4.32, 10.05], [5.82, 4.31, 10.05], [2.94, 10.24, 10.04], [5.81, 10.24, 10.04], [2.89, 7.58, 10.04], [0.02, 7.58, 10.04], [1.46, 3.02, 10.82], [4.37, 2.92, 10.82], [1.46, 11.85, 10.99], [4.37, 5.97, 10.99], [5.83, 8.91, 11.76], [2.91, 8.91, 11.76], [1.46, 1.71, 12.47], [4.37, 4.23, 12.47], [1.46, 4.27, 12.49], [4.38, 1.67, 12.49], [4.37, 7.6, 12.58], [1.46, 10.22, 12.58], [4.37, 10.18, 12.59], [1.46, 7.64, 12.59], [0.0, 2.97, 13.32], [2.92, 2.97, 13.32], [4.37, 0.04, 14.09], [1.46, 5.9, 14.09], [4.37, 8.87, 14.25], [1.46, 8.95, 14.25], [2.89, 1.64, 15.02], [0.03, 1.64, 15.02], [2.94, 4.3, 15.02], [5.8, 4.3, 15.02], [2.94, 10.24, 15.09], [5.8, 10.24, 15.09], [2.89, 7.58, 15.09], [0.03, 7.58, 15.09], [1.46, 3.01, 15.86], [4.37, 2.93, 15.86], [1.46, 11.84, 16.02], [4.37, 5.98, 16.02], [0.0, 8.91, 16.79], [2.92, 8.91, 16.79], [1.46, 1.7, 17.51], [4.37, 4.24, 17.51], [1.46, 4.28, 17.54], [4.37, 1.66, 17.54], [4.37, 7.6, 17.62], [1.46, 10.22, 17.62], [4.37, 10.18, 17.65], [1.46, 7.64, 17.65], [0.0, 2.97, 18.37], [2.92, 2.97, 18.37], [4.37, 0.04, 19.14], [1.46, 5.9, 19.14], [4.37, 8.87, 19.3], [1.46, 8.95, 19.3], [2.89, 1.64, 20.07], [0.03, 1.64, 20.07], [2.94, 4.3, 20.07], [5.8, 4.3, 20.07], [2.94, 10.24, 20.14], [5.8, 10.24, 20.14], [2.89, 7.58, 20.14], [0.03, 7.58, 20.14], [1.46, 3.01, 20.91], [4.37, 2.93, 20.91], [1.46, 11.84, 21.07], [4.37, 5.98, 21.07], [0.0, 8.91, 21.84], [2.92, 8.91, 21.84], [1.46, 1.7, 22.56], [4.37, 4.24, 22.56], [1.46, 4.28, 22.59], [4.37, 1.66, 22.59], [4.37, 7.6, 22.67], [1.46, 10.22, 22.67], [4.37, 10.18, 22.7], [1.46, 7.64, 22.7], [0.0, 2.97, 23.42], [2.92, 2.97, 23.42], [4.37, 0.04, 24.19], [1.46, 5.9, 24.19], [4.37, 8.87, 24.35], [1.46, 8.95, 24.35], [2.89, 1.64, 25.11], [0.03, 1.64, 25.11], [2.94, 4.3, 25.11], [5.8, 4.3, 25.11], [2.94, 10.24, 25.19], [5.8, 10.24, 25.19], [2.89, 7.58, 25.19], [0.03, 7.58, 25.19], [1.46, 3.01, 25.96], [4.37, 2.93, 25.96], [1.46, 11.84, 26.12], [4.37, 5.98, 26.12], [0.0, 8.91, 26.89], [2.92, 8.91, 26.89], [1.46, 1.71, 27.59], [4.38, 4.25, 27.6], [1.46, 4.29, 27.63], [4.38, 1.67, 27.63], [4.37, 7.62, 27.71], [1.46, 10.19, 27.73], [4.37, 10.14, 27.76], [1.46, 7.66, 27.75], [0.01, 2.98, 28.44], [2.92, 2.98, 28.45], [4.37, 0.02, 29.23], [1.46, 5.9, 29.23], [4.37, 8.83, 29.42], [1.46, 8.92, 29.42], [2.87, 1.62, 30.08], [0.05, 1.63, 30.07], [2.95, 4.31, 30.18], [5.82, 4.31, 30.18], [2.93, 10.2, 30.15], [5.82, 10.2, 30.15], [2.91, 7.54, 30.17], [-0.0, 7.54, 30.17], [1.47, 2.99, 31.0], [4.38, 2.87, 30.95], [1.45, 11.78, 30.93], [4.36, 5.94, 31.1], [1.41, 1.5, 32.51], [4.4, 4.03, 32.7], [1.6, 4.16, 33.06], [4.39, 1.46, 32.42], [5.82, 2.71, 33.43], [2.98, 2.56, 33.42], [1.88, 1.57, 53.47], [4.55, 10.48, 53.47], [2.17, 10.96, 53.64], [4.25, 7.99, 53.64], [0.04, 0.11, 51.94], [0.55, 9.02, 51.94], [4.69, 1.82, 51.67], [1.74, 10.73, 51.67], [3.46, 9.53, 51.34], [2.96, 0.63, 51.34], [1.78, 7.99, 49.56], [4.64, 10.97, 49.56], [1.31, 10.62, 49.58], [5.11, 1.72, 49.58], [3.02, 0.56, 47.88], [3.41, 9.47, 47.88], [1.76, 10.76, 47.56], [4.67, 1.85, 47.56], [0.5, 9.08, 47.25], [0.1, 0.17, 47.25], [1.72, 1.65, 45.53], [4.71, 10.56, 45.53], [2.19, 10.89, 45.53], [4.23, 7.92, 45.53], [0.1, 0.17, 43.8], [0.49, 9.08, 43.81], [4.67, 1.85, 43.49], [1.75, 10.76, 43.49], [3.41, 9.47, 43.17], [3.01, 0.56, 43.17], [1.79, 7.99, 41.45], [4.63, 10.96, 41.45], [1.32, 10.63, 41.45], [5.11, 1.72, 41.45], [3.05, 0.52, 39.81], [3.41, 9.45, 39.72], [1.76, 10.8, 39.45], [4.67, 1.87, 39.45], [0.49, 9.07, 39.07], [0.11, 0.15, 39.14], [1.68, 1.91, 37.23], [4.77, 10.47, 37.5], [2.3, 10.94, 37.38], [4.24, 7.85, 37.37], [0.15, 0.12, 35.89], [0.44, 9.17, 35.71], [4.56, 1.49, 35.55], [1.82, 10.72, 35.5], [3.38, 9.46, 35.16], [2.81, 0.67, 34.87], [1.88, 7.51, 53.47], [4.55, 4.54, 53.47], [2.17, 5.02, 53.64], [4.25, 2.05, 53.64], [0.04, 6.05, 51.94], [0.55, 3.08, 51.94], [4.69, 7.76, 51.67], [1.74, 4.79, 51.67], [3.46, 3.59, 51.34], [2.96, 6.57, 51.34], [1.78, 2.05, 49.56], [4.64, 5.03, 49.56], [1.31, 4.68, 49.58], [5.11, 7.66, 49.58], [3.02, 6.5, 47.88], [3.41, 3.53, 47.88], [1.76, 4.82, 47.56], [4.67, 7.79, 47.56], [0.5, 3.14, 47.25], [0.1, 6.11, 47.25], [1.72, 7.59, 45.53], [4.71, 4.62, 45.53], [2.19, 4.95, 45.53], [4.23, 1.98, 45.53], [0.1, 6.11, 43.8], [0.49, 3.14, 43.81], [4.67, 7.79, 43.49], [1.75, 4.82, 43.49], [3.41, 3.53, 43.17], [3.01, 6.5, 43.17], [1.79, 2.05, 41.45], [4.63, 5.02, 41.45], [1.32, 4.69, 41.45], [5.11, 7.66, 41.45], [3.0, 6.5, 39.7], [3.38, 3.53, 39.76], [1.73, 4.81, 39.38], [4.67, 7.76, 39.46], [0.5, 3.11, 39.12], [0.06, 6.1, 39.1], [1.68, 7.54, 37.33], [4.63, 4.63, 37.15], [2.02, 4.9, 37.31], [4.2, 2.02, 37.47], [0.18, 6.24, 35.57], [0.21, 3.19, 35.47], [4.61, 7.82, 35.45], [1.75, 4.91, 35.15], [3.08, 3.36, 35.35], [3.12, 6.42, 35.13]], "largest_force_eV_per_A": 0.076}, "notes_on_the_results": {"warnings": ["Alone, the slab of CaNb₂O₄ has states deep in its gap, as a face that isn't fully reconstructed does. Its bare levels, the dipole and the work may therefore be far from a real surface's, and so may the line-up where the crystals hardly bond.", "The slab of SrZrO₃ carries a field, by which its levels are put 0.17 eV lower at the interface than in its middle. The values are less sure for that.", "Alone, the slab of CaNb₂O₄ has rearranged, moving an atom of O by 2.2 Å. Its bare levels are that slab's, and the work is measured against it."]}, "run_times": ["structure search with the learned potential PET-MAD and D3 (240 atoms): 561 s on 16 vCPUs (AMD EPYC).", "r²SCAN+rVV10 potentials and edges of a bulk crystal in our DFT code, 2 runs (20 to 28 atoms): 7 to 12 s each on 16 vCPUs (AMD EPYC, Intel Xeon).", "HSE06 band edges of a bulk crystal in our DFT code, 2 runs (20 to 28 atoms): 8 to 9 s each on 60 vCPUs (AMD EPYC).", "r²SCAN+rVV10 relaxation of a slab in our DFT code, 5 runs (240 atoms): 9,724 to 17,591 s each on 16 vCPUs (Intel Xeon).", "r²SCAN+rVV10 single point of a slab in our DFT code, 2 runs (240 atoms): 4,244 to 9,680 s each on 16 vCPUs (Intel Xeon).", "r²SCAN+rVV10 relaxation of a slab in our DFT code, 6 runs (100 to 240 atoms): 129 to 3,668 s each on 16 vCPUs (Intel Xeon).", "r²SCAN+rVV10 single point of a slab in our DFT code, 5 runs (100 to 240 atoms): 97 to 491 s each on 16 vCPUs (AMD EPYC, Intel Xeon)."]}